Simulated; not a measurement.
{"series": "Reactions with N2H4 in the gas: protolysis, by its H–NH2NH, at a precursor's acac", "what_changes": "the precursor, which may be a fragment of one or the product of its earlier exchanges, and may never have been made", "about": "These values are gathered from the members' own records, and the series may have further members that aren't given here. A pair of members is compared in the methods that have both. The methods disagree on it if two put it in opposite orders, each by more than any stated margin, and it's otherwise too close to tell if one is within that margin. Signs are counted likewise. A percentage is null where the mean size is within the margin. Agreement between methods doesn't show that they're right.", "quantities": [{"quantity": "the reaction's enthalpy at 298 K, in kJ/mol", "methods_and_checks": ["Single points in def2-TZVPD in PySCF, on ωB97X-D3(BJ) structures (or in a few cases ωB97X-V's) that the learned potential OrbMol-v2 proposed, with harmonic thermal terms. Each is one reaction of free molecules in the gas, which was listed by rule, and the pair may react faster in another way. Against measurements on small molecules, ωB97M-V missed three of our five marks. Its reaction enthalpies are off by 7 kJ/mol on average (8%) in 27 cases with no transition metal, which passed, and by 20 (24%) in 14 with one, which missed. Its 16 rates of abstraction are off threefold on average, which passed. Its 12 other rates are off twentyfold, and their changes between like cases by 106%, which missed. The worst are its only two of transition metals: Ti(NMe2)4 with NH3 is ten million times too slow, for no known reason, and Fe(CO)4 with H2, which changes spin, 20,000 times too fast. Its 20 activation energies are off by 7 kJ/mol (42%), which missed. In that order CCSD(T), which lacks that Ti case, is off by 6%, 16%, elevenfold, eightfold and 21%. Four more cases have no calculated rate. Nearly all the rates are of silanes and germanes, and none is of Mo, W, Ru, Rh or Ir, nor of an exchange between centres, a silylation, an addition to an oxo or a transfer of O."], "members": [{"member": "Co(acac)2 + N2H4 → Co(NH2NH)(acac) + Hacac (acac is acetylacetonate, C5H7O2) (Co(acac)2 as a quartet) (Co(NH2NH)(acac) as a quartet)", "note": "Its own record has doubts.", "ωB97M-V": 139.4, "PW6B95-D3(BJ)": 138.5, "PBE0-D3(BJ)": 135.4, "r²SCAN-D4": 128.6}, {"member": "Cu(P(CH3)3)(acac) + N2H4 → Cu(P(CH3)3)(NH2NH) + Hacac (acac is acetylacetonate, C5H7O2)", "ωB97M-V": 116.6, "PW6B95-D3(BJ)": 118.4, "PBE0-D3(BJ)": 112.1, "r²SCAN-D4": 115.1}, {"member": "Cu(acac)2 + N2H4 → Cu(NH2NH)(acac) + Hacac (acac is acetylacetonate, C5H7O2)", "ωB97M-V": 69.8, "PW6B95-D3(BJ)": 71.3, "PBE0-D3(BJ)": 68.0, "r²SCAN-D4": 77.1}, {"member": "Ir(acac)(CO)2 + N2H4 → Ir(NH2NH)(CO)2 + Hacac (acac is acetylacetonate, C5H7O2)", "ωB97M-V": 76.5, "PW6B95-D3(BJ)": 73.0, "PBE0-D3(BJ)": 68.0, "r²SCAN-D4": 69.6}, {"member": "Ir(acac)(cod) + N2H4 → Ir(NH2NH)(cod) + Hacac (acac is acetylacetonate, C5H7O2) (cod is 1,5-cyclooctadiene, C8H12)", "ωB97M-V": 108.9, "PW6B95-D3(BJ)": 104.0, "PBE0-D3(BJ)": 99.1, "r²SCAN-D4": 102.2}, {"member": "MoO2(acac)2 + N2H4 → MoO2(NH2NH)(acac) + Hacac (acac is acetylacetonate, C5H7O2)", "ωB97M-V": 48.1, "PW6B95-D3(BJ)": 45.4, "PBE0-D3(BJ)": 39.8, "r²SCAN-D4": 45.9}, {"member": "Ni(acac)2 + N2H4 → Ni(NH2NH)(acac) + Hacac (acac is acetylacetonate, C5H7O2) (Ni(acac)2 as a triplet)", "note": "Its own record has doubts.", "ωB97M-V": 76.8, "PW6B95-D3(BJ)": 70.2, "PBE0-D3(BJ)": 72.8, "r²SCAN-D4": 43.4}, {"member": "Pt(acac)2 + N2H4 → Pt(NH2NH)(acac) + Hacac (acac is acetylacetonate, C5H7O2)", "note": "Its own record has doubts.", "ωB97M-V": 67.9, "PW6B95-D3(BJ)": 65.0, "PBE0-D3(BJ)": 63.0, "r²SCAN-D4": 68.9}, {"member": "Rh(C2H4)2(acac) + N2H4 → Rh(NH2NH)(C2H4)2 + Hacac (acac is acetylacetonate, C5H7O2)", "note": "Its own record has doubts.", "ωB97M-V": 96.0, "PW6B95-D3(BJ)": 90.4, "PBE0-D3(BJ)": 81.1, "r²SCAN-D4": 80.9}, {"member": "Rh(acac)(cod) + N2H4 → Rh(NH2NH)(cod) + Hacac (acac is acetylacetonate, C5H7O2) (cod is 1,5-cyclooctadiene, C8H12)", "ωB97M-V": 103.7, "PW6B95-D3(BJ)": 98.0, "PBE0-D3(BJ)": 92.0, "r²SCAN-D4": 93.5}, {"member": "Ru(acac)2(CO)2 + N2H4 → Ru(NH2NH)(acac)(CO)2 + Hacac (acac is acetylacetonate, C5H7O2)", "ωB97M-V": 70.7, "PW6B95-D3(BJ)": 62.0, "PBE0-D3(BJ)": 56.5, "r²SCAN-D4": 58.6}], "agreement": {"margin": 4.0, "all methods": {"on_each_member's_sign": {"agree": 11, "disagree": 0}, "on_each_pair's_order": {"agree": 44, "disagree": 5, "too_close_to_tell": 6}}, "PW6B95-D3(BJ) against ωB97M-V": {"on_each_member's_sign": {"agree": 11, "disagree": 0}, "on_each_pair's_order": {"agree": 49, "disagree": 0, "too_close_to_tell": 6}, "mean_difference": -3.47, "mean_absolute_difference_as_percent_of_the_mean_size": 4.6, "mean_absolute_difference_in_changes_between_members_as_percent_of_their_mean_size": 12.5}, "PBE0-D3(BJ) against ωB97M-V": {"on_each_member's_sign": {"agree": 11, "disagree": 0}, "on_each_pair's_order": {"agree": 50, "disagree": 0, "too_close_to_tell": 5}, "mean_difference": -7.87, "mean_absolute_difference_as_percent_of_the_mean_size": 8.9, "mean_absolute_difference_in_changes_between_members_as_percent_of_their_mean_size": 16.8}, "r²SCAN-D4 against ωB97M-V": {"on_each_member's_sign": {"agree": 11, "disagree": 0}, "on_each_pair's_order": {"agree": 44, "disagree": 4, "too_close_to_tell": 7}, "mean_difference": -8.24, "mean_absolute_difference_as_percent_of_the_mean_size": 11.0, "mean_absolute_difference_in_changes_between_members_as_percent_of_their_mean_size": 37.5}}}, {"quantity": "the enthalpy of the fastest path's highest saddle over the free reactants at 298 K, in kJ/mol", "methods_and_checks": ["Single points in def2-TZVPD in PySCF, on ωB97X-D3(BJ) structures (or in a few cases ωB97X-V's) that the learned potential OrbMol-v2 proposed, with harmonic thermal terms. Each is one reaction of free molecules in the gas, which was listed by rule, and the pair may react faster in another way. Against measurements on small molecules, ωB97M-V missed three of our five marks. Its reaction enthalpies are off by 7 kJ/mol on average (8%) in 27 cases with no transition metal, which passed, and by 20 (24%) in 14 with one, which missed. Its 16 rates of abstraction are off threefold on average, which passed. Its 12 other rates are off twentyfold, and their changes between like cases by 106%, which missed. The worst are its only two of transition metals: Ti(NMe2)4 with NH3 is ten million times too slow, for no known reason, and Fe(CO)4 with H2, which changes spin, 20,000 times too fast. Its 20 activation energies are off by 7 kJ/mol (42%), which missed. In that order CCSD(T), which lacks that Ti case, is off by 6%, 16%, elevenfold, eightfold and 21%. Four more cases have no calculated rate. Nearly all the rates are of silanes and germanes, and none is of Mo, W, Ru, Rh or Ir, nor of an exchange between centres, a silylation, an addition to an oxo or a transfer of O."], "members": [{"member": "Cu(acac)2 + N2H4 → Cu(NH2NH)(acac) + Hacac (acac is acetylacetonate, C5H7O2)", "ωB97M-V": 50.7, "PW6B95-D3(BJ)": 52.3, "PBE0-D3(BJ)": 43.0, "r²SCAN-D4": 35.9}, {"member": "Ir(acac)(CO)2 + N2H4 → Ir(NH2NH)(CO)2 + Hacac (acac is acetylacetonate, C5H7O2)", "ωB97M-V": 84.7, "PW6B95-D3(BJ)": 87.2, "PBE0-D3(BJ)": 79.2, "r²SCAN-D4": 74.1}, {"member": "Ir(acac)(cod) + N2H4 → Ir(NH2NH)(cod) + Hacac (acac is acetylacetonate, C5H7O2) (cod is 1,5-cyclooctadiene, C8H12)", "ωB97M-V": 77.1, "PW6B95-D3(BJ)": 77.5, "PBE0-D3(BJ)": 64.5, "r²SCAN-D4": 58.6}, {"member": "MoO2(acac)2 + N2H4 → MoO2(NH2NH)(acac) + Hacac (acac is acetylacetonate, C5H7O2)", "ωB97M-V": 8.9, "PW6B95-D3(BJ)": 10.6, "PBE0-D3(BJ)": 5.3, "r²SCAN-D4": 4.5}, {"member": "Pt(acac)2 + N2H4 → Pt(NH2NH)(acac) + Hacac (acac is acetylacetonate, C5H7O2)", "note": "Its own record has doubts.", "ωB97M-V": 72.5, "PBE0-D3(BJ)": 68.8, "r²SCAN-D4": 63.2}, {"member": "Rh(acac)(cod) + N2H4 → Rh(NH2NH)(cod) + Hacac (acac is acetylacetonate, C5H7O2) (cod is 1,5-cyclooctadiene, C8H12)", "ωB97M-V": 66.6, "PW6B95-D3(BJ)": 66.0, "PBE0-D3(BJ)": 55.4, "r²SCAN-D4": 52.5}, {"member": "Ru(acac)2(CO)2 + N2H4 → Ru(NH2NH)(acac)(CO)2 + Hacac (acac is acetylacetonate, C5H7O2)", "ωB97M-V": 82.2, "PW6B95-D3(BJ)": 84.4, "PBE0-D3(BJ)": 82.6, "r²SCAN-D4": 75.8}], "agreement": {"margin": 4.0, "all methods": {"on_each_member's_sign": {"agree": 7, "disagree": 0}, "on_each_pair's_order": {"agree": 19, "disagree": 1, "too_close_to_tell": 1}}, "PBE0-D3(BJ) against ωB97M-V": {"on_each_member's_sign": {"agree": 7, "disagree": 0}, "on_each_pair's_order": {"agree": 19, "disagree": 1, "too_close_to_tell": 1}, "mean_difference": -6.27, "mean_absolute_difference_as_percent_of_the_mean_size": 10.1, "mean_absolute_difference_in_changes_between_members_as_percent_of_their_mean_size": 19.3}, "r²SCAN-D4 against ωB97M-V": {"on_each_member's_sign": {"agree": 7, "disagree": 0}, "on_each_pair's_order": {"agree": 19, "disagree": 1, "too_close_to_tell": 1}, "mean_difference": -11.2, "mean_absolute_difference_as_percent_of_the_mean_size": 17.6, "mean_absolute_difference_in_changes_between_members_as_percent_of_their_mean_size": 21.2}, "PW6B95-D3(BJ) against ωB97M-V": {"on_each_member's_sign": {"agree": 6, "disagree": 0}, "on_each_pair's_order": {"agree": 14, "disagree": 0, "too_close_to_tell": 1}, "mean_difference": 1.3, "mean_absolute_difference_as_percent_of_the_mean_size": 2.4, "mean_absolute_difference_in_changes_between_members_as_percent_of_their_mean_size": 4.3}}}]}